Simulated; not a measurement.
{"material": "Pm-3m HfRu(110) on F-43m SiC(110)", "family": "metals on semiconductors and insulators", "design": {"substrate": "SiC", "film": "HfRu", "fit": 1}, "method": "One abrupt interface between two stoichiometric slabs in vacuum, at 0 K, with the film strained to the substrate. Indices are on the axes of each space group's standard setting. Each crystal was relaxed beforehand in r²SCAN+rVV10 in VASP. The learned potential PET-MAD ranked its faces and endings, and with D3 chose the arrangement, and but for magnetic metals and some other magnets set the film's thinning and inner displacements and each slab's far face, which DFT holds as they are. r²SCAN+rVV10 in our DFT code (PAW, 480 eV, dipole correction) relaxed up to 6 Å on each side of the interface, and the same atoms of each slab alone, for up to three pairs of endings. The values are those of the pair with the highest work of separation less the cost of its two cuts, which is the potential's less what the bare slabs gain in DFT. Band edges are those of the unstrained bulk crystals in HSE06, plus any spin–orbit shift from r²SCAN in VASP, lined up by the atoms' potentials in each slab's middle, and followed to the interface along any field there.", "check_against_measurements": {"summary": "The barriers were compared with published measurements on 249 pairs, whatever face was measured and with a pair's two barriers related by its measured gap, and were 0.45 eV off for electrons and 0.53 for holes (root mean square), with the largest misses on wide gaps. Their differences between two substrates under one metal beat predicting none, though for electrons only narrowly without the gaps of over 5 eV, but those between two metals on one substrate didn't: they were 0.44 eV off against 0.38, though 70% of those measured at 0.2 eV or more had the right sign. The works were compared with those of 62 pairs, mostly from liquid drops on ceramics or glass and then raised by 28% (the median by which the solid metals' calculated surface energies exceed their liquids' measured surface tensions), and were 0.76 J/m² too high on average, most of all on nitrides, SiC and diamond, and their differences were worse than predicting none (1.04 against 0.54 J/m²). The dipole is unchecked. Where two metals' barriers were calculated to differ by 0.65 eV or more, the measured difference was typically a third of that, so a ranking of metals is the calculation's, and may not hold in real contacts. The 25 electron barriers that were calculated at 0.6 eV or less, with 1.5 eV or more for holes, were 0.5 eV too low on average. About a fifth of the library was added after this comparison: most of its magnets, ordered alloys and semimetals, every crystal of over 24 atoms, and those with Pr, Nd or a noble gas. Eleven electron barriers with those metals, seven of them Cr's, were then 0.77 eV off, or 0.43 without Cr on BN, which was 2.2 eV too low. Three more were stopped unfinished.", "properties": {"electron barrier": {"bar": "missed, with an error in a change of substrate of 0.63 eV, against a bar of 0.40 and 1.31 for predicting no change", "least_change_taken_as_resolved": "0.65 eV"}, "hole barrier": {"bar": "missed, with an error in a change of substrate of 0.80 eV, against a bar of 0.40 and 1.71 for predicting no change", "least_change_taken_as_resolved": "0.8 eV"}}, "failed": {"a barrier's change between two metals on one substrate": "an error of 0.44 eV, against a bar of 0.40 and 0.38 for predicting no change", "work of separation": "an error in a change of 1.04 J/m², against a bar of 0.45 and 0.54 for predicting no change"}}, "known_limit": "Against measurements of liquid metals on crystals with a gap, this method's works of separation did worse than predicting no change. They are those of ideal, clean faces, and can be many times the measured ones, above all on diamond, SiC and nitrides. Our DFT code often warns that a k-mesh, which is shifted off Γ, lacks the crystal's symmetry. For 107 bulk crystals with that warning, the HSE06 gaps were within 0.1 eV of VASP's. Its effect on the slabs is untested.", "warnings": ["Nothing tests how far the two crystals would react in time, or whether this interface could be grown. Other faces, endings or oxygen contents can give very different values."], "caution": "Some of these results are doubtful; see the notes after them.", "substrate": {"formula": "SiC", "space_group": "F-43m", "lattice_lengths_A": [4.35, 4.35, 4.35], "face": "(110)", "cells_in_the_ending": 1, "outer_planes_before_relaxing": "SiC, SiC at 1.5 Å", "on_the_relaxed_bare_face": "each element's outermost atom lies at a depth of 0.0 Å for C and 0.2 Å for Si", "hse06_gap_eV": 2.22, "r2scan_rvv10_gap_without_spin_orbit_coupling_eV": 1.68, "spin_orbit_coupling_included": false, "bare_ionisation_energy_eV": 6.72, "bare_electron_affinity_eV": 4.49}, "film": {"formula": "HfRu", "space_group": "Pm-3m", "lattice_lengths_A": [3.219, 3.219, 3.219], "face": "(110)", "cells_in_the_ending": 1, "outer_planes_before_relaxing": "HfRu, HfRu at 2.3 Å", "on_the_relaxed_bare_face": "each element's outermost atom lies at a depth of 0.0 Å for Hf and 0.3 Å for Ru", "note": "The lattice lengths are the unstrained crystal's, and the bare levels the strained film's.", "bare_work_function_eV": 4.58}, "fit": "1 cell of HfRu(110) on 1 of SiC(110), with [001] along [1-10], in 13.4 Å² and 36 atoms; the film is strained by −4.5% and −4.5% in the plane and +3.7% along its normal", "values": {"electron_barrier_eV": -0.04, "hole_barrier_eV": 2.26, "work_of_separation_J_per_m2": 4.77, "shortest_distance_across_A": 2.27, "interface_dipole_eV": 0.13}, "standard_errors": {}, "definitions": {"electron_barrier_eV": "The substrate's conduction edge less the Fermi level.", "hole_barrier_eV": "The Fermi level less the substrate's valence edge.", "work_of_separation_J_per_m2": "The energy to part the interface into two relaxed slabs, with the film still strained.", "shortest_distance_across_A": "The shortest distance between an atom of the substrate and one of the film.", "interface_dipole_eV": "How far joining raises the film's levels against the substrate's, from where a common vacuum level puts them."}, "search": ["the learned potential PET-MAD, with D3's dispersion, relaxed 32 placings, and has a work of separation of 4.94 J/m² for this one", "SiC ends, before relaxing and in one cell of its face, in SiC, SiC at 1.5 Å", "HfRu ends, before relaxing and in one cell of its face, in HfRu, HfRu at 2.3 Å"], "other_endings": [], "bonding": "shortest distance across 2.27 Å (Ru–C, the film's atom first); contacts within 1.17 times their covalent radii and 0.7 Å of both atoms' shortest: Ru–C 7.5 per nm² at 2.27 Å, Ru–Si 14.9 per nm² at 2.52 Å, Hf–C 14.9 per nm² at 2.54 Å, Hf–Si 14.9 per nm² at 2.81–2.84 Å", "structure": {"cell_A": [[3.076, 0.0, 0.0], [0.0, 4.35, 0.0], [0.0, 0.0, 44.8]], "symbols": "Si C Si C Si C Si C Si C Si C Si C Si C Si C Si C Si C Si C Hf Ru Hf Ru Hf Ru Hf Ru Hf Ru Hf Ru", "substrate_atoms": 24, "positions_from_the_learned_potential_A": [[1.53, 1.95, 7.32], [3.07, 1.13, 7.08], [3.08, 0.0, 8.55], [1.54, 3.29, 8.59], [1.54, 2.17, 10.16], [3.07, 1.08, 10.13], [3.08, 0.0, 11.67], [1.54, 3.27, 11.68], [1.54, 2.18, 13.21], [0.0, 1.09, 13.21], [0.0, 0.0, 14.75], [1.54, 3.26, 14.75], [1.54, 2.18, 16.29], [0.0, 1.09, 16.29], [0.0, 0.0, 17.82], [1.54, 3.26, 17.82], [1.54, 2.18, 19.35], [3.08, 1.09, 19.36], [0.0, 4.35, 20.87], [1.54, 3.27, 20.9], [1.54, 2.18, 22.43], [0.0, 1.11, 22.41], [0.0, 0.01, 23.9], [1.54, 3.24, 23.97], [0.0, 0.03, 37.72], [1.54, 2.2, 37.44], [3.08, 2.2, 35.3], [1.54, 0.03, 35.24], [3.07, 0.03, 32.89], [1.54, 2.21, 32.89], [3.07, 2.2, 30.54], [1.53, 0.03, 30.52], [3.07, 0.04, 28.2], [1.54, 2.22, 28.12], [3.07, 2.23, 25.7], [1.53, 0.1, 25.9]], "relaxed_positions_A": [[1.53, 1.95, 7.32], [3.07, 1.13, 7.08], [3.08, 0.0, 8.55], [1.54, 3.29, 8.59], [1.54, 2.17, 10.16], [3.07, 1.08, 10.13], [3.08, 0.0, 11.67], [1.54, 3.27, 11.68], [1.54, 2.18, 13.21], [0.0, 1.09, 13.21], [0.0, 0.0, 14.75], [1.54, 3.26, 14.75], [1.54, 2.18, 16.29], [0.0, 1.09, 16.29], [0.0, 0.0, 17.82], [1.54, 3.26, 17.82], [1.54, 2.18, 19.37], [3.08, 1.09, 19.36], [-0.0, 4.35, 20.89], [1.54, 3.27, 20.91], [1.54, 2.18, 22.46], [-0.0, 1.11, 22.42], [-0.0, 0.01, 23.92], [1.54, 3.23, 23.99], [0.0, -0.01, 37.73], [1.54, 2.16, 37.45], [3.08, 2.17, 35.3], [1.54, -0.01, 35.25], [3.08, -0.01, 32.9], [1.54, 2.17, 32.9], [3.08, 2.17, 30.54], [1.54, -0.0, 30.54], [3.08, 0.01, 28.2], [1.54, 2.18, 28.16], [3.08, 2.21, 25.73], [1.54, 0.08, 25.92]], "largest_force_eV_per_A": 0.027}, "notes_on_the_results": {"warnings": ["The slab of SiC carries a field, by which its levels are put 0.23 eV lower at the interface than in its middle. The values are less sure for that.", "Alone, the slab of SiC has states deep in its gap, as a face that isn't fully reconstructed does. Its bare levels, the dipole and the work may therefore be far from a real surface's, and so may the line-up where the crystals hardly bond.", "A negative barrier's size isn't reliable, since the edges were corrected after the charge had settled, and the k-mesh misses the band's extremum. It means that there is little or no barrier, and that the other is about the gap."]}, "run_times": ["structure search with the learned potential PET-MAD and D3 (36 atoms): 105 s on 16 vCPUs (AMD EPYC).", "r²SCAN+rVV10 potentials and edges of a bulk crystal in our DFT code (2 atoms): 6 s on 16 vCPUs (Intel Xeon).", "HSE06 band edges of a bulk crystal in our DFT code (2 atoms): 8 s on 16 vCPUs (Intel Xeon).", "r²SCAN+rVV10 relaxation of a slab in our DFT code, 3 runs (12 to 36 atoms): 27 to 91 s each on 16 vCPUs (Intel Xeon).", "r²SCAN+rVV10 single point of a slab in our DFT code, 3 runs (12 to 36 atoms): 11 to 71 s each on 16 vCPUs (AMD EPYC, Intel Xeon)."]}